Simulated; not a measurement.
{"series": "The 180° wall on (100), with the tetragonal pattern reversed and the polar layers in register, moving so that the threefold oxygens pass through the cations' plane, into the next tetrahedron along c, with a vacancy of O, neutral, at (0.25, 0.75, 0.25) of the non-polar parent's cell, in a supercell of 192 sites", "what_changes": "the crystal", "about": "These values are gathered from the members' own records, and the series may have further members that aren't given here. A pair of members is compared in the methods that have both. The methods disagree on it if two put it in opposite orders, each by more than any stated margin, and it's otherwise too close to tell if one is within that margin. Signs are counted likewise. A percentage is null where the mean size is within the margin. Agreement between methods doesn't show that they're right.", "quantities": [{"quantity": "the defect's binding energy to the wall, in eV", "methods_and_checks": ["Plane-wave PAW DFT at 0 K in the DFT code. The structures are r²SCAN+rVV10's, and the other methods are single points on those, scaled to their own lattices. No measured binding energy was found. In cells of 1.5 to 2.25 times the area, those of 54 cases in wurtzites changed on average by 7% of their mean size (one more took another form), three in PbTiO₃ by 27% and nine in HfO₂ by 23%."], "members": [{"member": "HfO₂", "note": "From 1 of its places all or part of the flat wall leant or moved, as it relaxed or in the search for lower forms.", "r²SCAN+rVV10": 0.319, "r²SCAN": 0.338, "PBEsol": 0.326, "LDA": 0.331, "HSE06": 0.338}, {"member": "Hf₀.₅Zr₀.₅O₂ (ordered, in planes that alternate along c)", "note": "At 1 of its places the flat wall was no minimum, and all or part of it moved with no barrier.", "r²SCAN+rVV10": 0.311, "r²SCAN": 0.331, "PBEsol": 0.33, "LDA": 0.331, "HSE06": 0.338}, {"member": "ZrO₂", "note": "From 1 of its places all or part of the flat wall leant or moved, as it relaxed or in the search for lower forms.", "r²SCAN+rVV10": 0.328, "r²SCAN": 0.35, "PBEsol": 0.341, "LDA": 0.342, "HSE06": 0.363}], "agreement": {"margin": 0.02, "all methods": {"on_each_member's_sign": {"agree": 3, "disagree": 0}, "on_each_pair's_order": {"agree": 0, "disagree": 0, "too_close_to_tell": 3}}, "r²SCAN against r²SCAN+rVV10": {"on_each_member's_sign": {"agree": 3, "disagree": 0}, "on_each_pair's_order": {"agree": 0, "disagree": 0, "too_close_to_tell": 3}, "mean_difference": 0.0203, "mean_absolute_difference_as_percent_of_the_mean_size": 6.4, "mean_absolute_difference_in_changes_between_members_as_percent_of_their_mean_size": null}, "PBEsol against r²SCAN+rVV10": {"on_each_member's_sign": {"agree": 3, "disagree": 0}, "on_each_pair's_order": {"agree": 0, "disagree": 0, "too_close_to_tell": 3}, "mean_difference": 0.013, "mean_absolute_difference_as_percent_of_the_mean_size": 4.1, "mean_absolute_difference_in_changes_between_members_as_percent_of_their_mean_size": null}, "LDA against r²SCAN+rVV10": {"on_each_member's_sign": {"agree": 3, "disagree": 0}, "on_each_pair's_order": {"agree": 0, "disagree": 0, "too_close_to_tell": 3}, "mean_difference": 0.0153, "mean_absolute_difference_as_percent_of_the_mean_size": 4.8, "mean_absolute_difference_in_changes_between_members_as_percent_of_their_mean_size": null}, "HSE06 against r²SCAN+rVV10": {"on_each_member's_sign": {"agree": 3, "disagree": 0}, "on_each_pair's_order": {"agree": 0, "disagree": 0, "too_close_to_tell": 3}, "mean_difference": 0.027, "mean_absolute_difference_as_percent_of_the_mean_size": 8.5, "mean_absolute_difference_in_changes_between_members_as_percent_of_their_mean_size": null}}}, {"quantity": "the highest climb to pass the defect, in the harder direction, less the clean wall's barrier, in eV", "methods_and_checks": ["Plane-wave PAW DFT at 0 K in the DFT code. The structures are r²SCAN+rVV10's, and the other methods are single points on those, scaled to their own lattices. These barriers are for a periodic cell, and none has been checked against a measurement. In AlN eight defects' effects on one changed by 100% of their mean size, on average, in a cell of twice the area."], "members": [{"member": "HfO₂", "note": "From 1 of its places all or part of the flat wall leant or moved, as it relaxed or in the search for lower forms. Switching carries the defect along, and a wall that leaves it behind wasn't calculated.", "r²SCAN+rVV10": 0.347, "r²SCAN": 0.364, "PBEsol": 0.35, "LDA": 0.355, "HSE06": 0.362}, {"member": "Hf₀.₅Zr₀.₅O₂ (ordered, in planes that alternate along c)", "note": "At 1 of its places the flat wall was no minimum, and all or part of it moved with no barrier. Switching carries the defect along, and a wall that leaves it behind wasn't calculated.", "r²SCAN+rVV10": 0.343, "r²SCAN": 0.361, "PBEsol": 0.348, "LDA": 0.349, "HSE06": 0.364}, {"member": "ZrO₂", "note": "From 1 of its places all or part of the flat wall leant or moved, as it relaxed or in the search for lower forms. Switching carries the defect along, and a wall that leaves it behind wasn't calculated.", "r²SCAN+rVV10": 0.362, "r²SCAN": 0.386, "PBEsol": 0.375, "LDA": 0.376, "HSE06": 0.399}], "agreement": {"margin": 0.02, "all methods": {"on_each_member's_sign": {"agree": 3, "disagree": 0}, "on_each_pair's_order": {"agree": 0, "disagree": 0, "too_close_to_tell": 3}}, "r²SCAN against r²SCAN+rVV10": {"on_each_member's_sign": {"agree": 3, "disagree": 0}, "on_each_pair's_order": {"agree": 0, "disagree": 0, "too_close_to_tell": 3}, "mean_difference": 0.0197, "mean_absolute_difference_as_percent_of_the_mean_size": 5.6, "mean_absolute_difference_in_changes_between_members_as_percent_of_their_mean_size": null}, "PBEsol against r²SCAN+rVV10": {"on_each_member's_sign": {"agree": 3, "disagree": 0}, "on_each_pair's_order": {"agree": 0, "disagree": 0, "too_close_to_tell": 3}, "mean_difference": 0.007, "mean_absolute_difference_as_percent_of_the_mean_size": 2.0, "mean_absolute_difference_in_changes_between_members_as_percent_of_their_mean_size": null}, "LDA against r²SCAN+rVV10": {"on_each_member's_sign": {"agree": 3, "disagree": 0}, "on_each_pair's_order": {"agree": 0, "disagree": 0, "too_close_to_tell": 3}, "mean_difference": 0.00933, "mean_absolute_difference_as_percent_of_the_mean_size": 2.7, "mean_absolute_difference_in_changes_between_members_as_percent_of_their_mean_size": null}, "HSE06 against r²SCAN+rVV10": {"on_each_member's_sign": {"agree": 3, "disagree": 0}, "on_each_pair's_order": {"agree": 0, "disagree": 0, "too_close_to_tell": 3}, "mean_difference": 0.0243, "mean_absolute_difference_as_percent_of_the_mean_size": 6.9, "mean_absolute_difference_in_changes_between_members_as_percent_of_their_mean_size": null}}}]}